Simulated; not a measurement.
{"formula": "Rb4PdPtAs2", "space_group": "C2/m", "property": "magnetic ground state among collinear orders", "method": {"name": "r²SCAN+rVV10", "program": "dft", "known_error": "On metals with no moment on V to Ni or in an f shell in our tests, it told rightly whether a magnet has a net moment or is an antiferromagnet in 4 of 7, gave moments to 7 of 18 that have no magnetic order, and made weak magnets' moments several times too large. Its competing phases and elements may have used any of our builds. Put on one zero, their energies agreed within 0.13 meV per atom in nine of ten, but about one magnetic run in fifty ended in another state."}, "notes": ["The moments are spins alone, and a site's is that within a sphere whose radius is about 0.4 of its atom's shortest bond.", "The values with spin–orbit coupling rest on a further run, with no atom moved and the spins started along c. All the others leave it out.", "r²SCAN+rVV10 can give a metal moments that are too large, or that the real one lacks, and can choose the wrong order."], "caution": "Some of these results are doubtful; see the notes after them.", "values": {"magnetic_order": "ferromagnetic", "kind_of_order_is_decided_in_this_method": false, "net_moment_μB_per_formula_unit": 1.05, "magnetisation_T": 0.052, "site_moments_μB": {"Pd": 0.1, "Pt": 0.22, "As": 0.11}, "spin_polarisation_at_fermi_level_percent": -32, "with_spin_orbit": {"sizes_of_spin_moments_μB": {"Pt": 0.2}, "net_spin_moment_μB_per_formula_unit": 0.96}, "without_it_on_the_same_k_points": {"sizes_of_spin_moments_μB": {"Pt": 0.2}, "net_spin_moment_μB_per_formula_unit": 1.0}, "list_of_orders": [{"order": "parallel spins", "energy_meV_per_magnetic_atom": 0}, {"order": "spins opposed in none of the Pt–Pt pairs at 5.85 Å and half at 6.48 Å", "energy_meV_per_magnetic_atom": 1.3}, {"order": "spins opposed in none of the Pt–Pt pairs at 5.85 Å and all at 6.48 Å", "energy_meV_per_magnetic_atom": 1.4}, {"order": "spins opposed in all of the Pt–Pt pairs at 5.85 Å and none at 6.48 Å", "energy_meV_per_magnetic_atom": 10.7}]}, "structure": {"cell": {"a": 7.873, "b": 10.302, "c": 5.852, "beta": 90.69}, "sites": [["Rb", "8j", 0.1519, 0.3286, 0.7495], ["Pd", "2a", 0, 0, 0], ["Pt", "2c", 0, 0, 0.5], ["As", "4i", 0.2466, 0, 0.7466]], "relaxed_in": "r²SCAN+rVV10", "starting_structure": "a guess, made by putting other elements into another crystal's structure, and relaxing or resizing it with learned potentials"}, "ground_state": {"method": "r²SCAN+rVV10", "program": "dft", "energy_above_hull_meV_per_atom": 0}, "notes_on_the_results": {"notes": ["By their coarse meshes of k-points, the list's energies can be several meV off.", "The polarisation is averaged over about 0.1 eV, and is negative since it favours the minority spin.", "The magnetic order is undecided, since the lowest states are too close to rank with confidence. One of them has opposed spins and no net moment, and the values are for another.", "This is the lowest state found from eight collinear starts. The list's distances and energies, per Pt, are from rougher runs with fewer k-points, on the structure relaxed from parallel spins. With the full k-points, and relaxed only where that promised a gain, the best other state lies 0.8 meV per Pt higher. Most of the moment lies outside the spheres of the atoms that count as magnetic, so these energies aren't couplings between those atoms' spins. The list leaves out further states, from +12.2 up."]}}